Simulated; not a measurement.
{"formula": "ZrRhAu2", "space_group": "P4/nmm", "property": "plasma frequency and Fermi velocity", "method": {"name": "r²SCAN", "program": "The DFT code and BoltzTraP2 26.3.1", "known_error": "In our tests on 28 metals, its plasma frequencies missed the measured ones by 13% in the median and were mostly too high, most of all in the magnets Fe and FeSn, at 1.7 and 2.6 times the measured."}, "notes": ["BoltzTraP2 interpolated the bands from 147 irreducible k-points. The sums over the Fermi surface are at 300 K, without spin–orbit coupling. The plasma frequency is Drude's, unscreened. All electrons are taken to have one mean free path λ, which isn't calculated. Correlations that make electrons heavier are left out."], "structure": {"origin_choice": 2, "cell": {"a": 4.173, "c": 7.941}, "sites": [["Zr", "2c", 0.25, 0.25, 0.2224], ["Rh", "2a", 0.75, 0.25, 0], ["Au", "2b", 0.75, 0.25, 0.5], ["Au", "2c", 0.25, 0.25, 0.7586]], "relaxed_in": "r²SCAN", "starting_structure": "a guess, made by putting other elements into another crystal's structure, and relaxing or resizing it with learned potentials"}, "values": {"plasma_frequency_eV": 4.8, "rms_fermi_velocity_1e5_m_per_s": 5.32, "resistivity_times_mean_free_path_1e-16_ohm_m2": 12.3, "lowest_plasma_frequency_eV": 4.68, "highest_plasma_frequency_eV": 4.86, "resistivity_times_mean_free_path_along_best_axis_1e-16_ohm_m2": 11.5, "resistivity_times_mean_free_path_along_worst_axis_1e-16_ohm_m2": 12.7}, "ground_state": {"method": "r²SCAN", "program": "dft", "energy_above_hull_meV_per_atom": 2, "magnetic_order": "none"}, "notes_on_the_results": {"notes": ["The plasma frequency is 4.86 eV in the ab plane and 4.68 along c, with a root mean square of 4.80. On their own k-mesh, these sums have 0.54 states per eV and atom at the Fermi level.", "The resistivity times λ is 12.7 × 10⁻¹⁶ Ω m² in the ab plane and 11.5 along c, with a harmonic mean of 12.3."]}, "run_times": {"this_property": ["r²SCAN single point with band energies, 2 runs (8 atoms, 384 k-points): 17 s (bands at 65 k-points) and 23 s (bands at 147 k-points) on 4 vCPUs (AMD EPYC).", "r²SCAN single point with band energies (8 atoms, 384 k-points, bands at 320 k-points): 13 s on 16 vCPUs (AMD EPYC).", "BoltzTraP2, band interpolation and Boltzmann transport, 2 runs (8 atoms, 6 bands): 10 s (65 irreducible k-points) and 11 s (147 irreducible k-points) on 4 vCPUs (AMD EPYC).", "Together these used 7.5 vCPU-minutes."]}}